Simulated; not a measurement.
{"film": "amorphous In–Ga–Sn oxide (In:Ga:Sn = 4:1:1)", "defect": "one H in an oxygen vacancy", "series": "Single H atoms in oxygen vacancies in amorphous In–Ga–Sn oxide (In:Ga:Sn = 4:1:1), from site to site", "method": "Plane-wave PAW DFT in our DFT code, at the one k-point (¼, ¼, ¼) and at the film's own fixed lattice. r²SCAN found the structures, with the middle of a smooth cutoff at 330 eV in the searches and then at 540 eV. HSE06, DD-PBE0 and HISS are single points at those structures, at 510 eV. DD-PBE0 has 1/ε∞ = 0.254 of exact exchange, by the film's calculated ε∞, and HISS is a double range-separated hybrid. An even number of electrons was relaxed without spin, and then tested for a lower magnetic state in r²SCAN, but in the hybrids only at saddles with a narrow gap. \"HSE06, relaxed\" is no single point, but has each structure converged again in HSE06. At each charge DFT relaxed starting structures about the site, and for a full shell that stayed there a learned potential proposed more. The lowest form at the site was taken, which needn't be the lowest in the cell. Where hops were searched, it then settled, step by step, into any lower minimum that it reaches with its electrons kept, either over less than 0.2 eV or, if that minimum is no hop away, by a way no higher than its lowest hop. Values are for the settled form unless they say otherwise. Only forms with the H on metal were searched, and a hydroxyl beside trapped electrons may lie lower, as one did by 1.1 eV in r²SCAN in a cell of amorphous SnO₂. Further electrons count as the defect's if a metal within 4.2 Å of the H has a good share of them, so their trap may be a new bond beside it. Some starts at −1 moved metals, an O or the H by 1 to 3 Å to make room for one, and how fast such a form arises is unknown. The learned potential followed up only the first round of those starts, and only where that gave a new or lower form. A hop moves an O or H by over 1.5 Å to another site, or changes what an H is bonded to. It keeps any trapped electrons at every minimum and saddle on its way, and in r²SCAN has a barrier back of at least 0.15 eV. Its barrier is r²SCAN's highest saddle over the start, with no zero-point energy or correction for images. Where it has several, those within 0.1 eV of that one were tested too, and some lower ones, as where its prefactor is large. Its rate adds the waiting time over any of them that lengthens the wait by a quarter or more in some method. An untested one may still be the slowest. A rate is along that one way, and counts no time in any minimum but the start. A hop's end may fall further. A single hop may be undone, so these aren't the activation energies of diffusion. Climbing-image nudged elastic bands (NEBs) ran towards the likeliest neighbouring minima. A saddle was sought at each hump, and any that converged was relaxed down both sides, until saddles, or NEBs with no hump, joined the two ends, or a few rounds had run. The lowest hops found are given, with each sort of end in turn. Rates are from harmonic transition-state theory with quantum modes and no thermal expansion, times Skodje and Truhlar's tunnelling factor for a parabolic barrier. A prefactor is one saddle's rate divided by exp(−barrier/kT), so it includes the zero-point energy, which the barrier leaves out. Every method's rate has r²SCAN's prefactor, in which any other mode within 15 cm⁻¹ of zero counts as 15. The modes are the whole cell's, at the lower cutoff. Structures and charges are r²SCAN's. A metal counts as bonded to O and to H within 2.65 and 2.45 Å for In, 2.35 and 2.2 Å for Ga and 2.6 and 2.35 Å for Sn. A bond to O is broken or made if it passes that by 0.15 Å on both sides. Coordinates are in Å from the O, the vacant site, the H or the middle of two H.", "film's_making": "The film is modelled by 6 cubic and periodic cells of 155 atoms, with no surface and no hydrogen of their own. They're fully oxidised (In at +3, Ga at +3, Sn at +4), so no cation dopes them, and they have no carriers. A learned potential cooled each from a melt, at 30 K/ps from 1,900 to 700 K, at no pressure. Its cations began mixed at random, and cells so small can't show whether they would separate. r²SCAN relaxed the cells to zero pressure, though a cube keeps a shear stress, mostly of 1 to 2 GPa, and aged them: it put a vacancy (neutral, and +2) or a proton at each O, or a hydride beside each metal atom, relaxed, undid that and relaxed again, and kept forms that were over 0.04 eV lower with no O–O or metal–metal bond. A wider search can still find lower ones. A sputtered or ALD film isn't made so, and its structure may differ.", "known_errors": "A random sample of defects was repeated, across some tens of amorphous oxides of In or Sn with various other cations. At the same structures, 55 r²SCAN barriers differed in VASP by 0.04 eV (root mean square; 5% of their mean). Against the RPA at the same structures, 227 barriers differed by 14% of their mean in r²SCAN, 8% in HSE06, 7% in DD-PBE0 and 18% in HISS (root mean squares). On average r²SCAN's were 7% lower, and HISS's 7% higher. The following tests are of the same methods in amorphous In–Ga–Zn oxides, and not in this film. At 34 sites r²SCAN's search was repeated with twice the effort and another seed. Of their 50 lowest barriers, 37 stayed within 0.05 eV. The rest moved by a median of 24%, and three several-fold, mostly as the defect began in another form. At the full cutoff and with opposite finite differences, 12 hops' r²SCAN prefactors moved by 0.08 of a decade (root mean square; 20%), but the harmonic approximation itself wasn't tested. Converged again in cells eight times as large, in r²SCAN at the lower cutoff, 61 barriers moved by 0.10 eV (root mean square; 12% of their mean), and most where the defect rearranges the film widely. Nine more had saddles whose filled level lay over r²SCAN's conduction edge or within 0.3 eV of it, and at least four of those ionised. Even with their electrons kept at the defect, the nine fell by 25% on average (17% in HSE06 at those structures), and two by over 75%.", "lab_check": "Nothing that this method gives for defects in this film has been checked against measurements. Against six measured amorphous oxides with Sn or Mg, HSE06's gaps were on average 31% too narrow, and HISS's and DD-PBE0's 12 and 15% off (root mean squares). What follows is of the same method in oxides of In, Ga and Zn alone. We found no measured barrier or rate that is known to be this defect's, so these values are unchecked. Models of films' anneals and transistors' drift that were built on like calculations have missed their tests against measurements.", "cell": {"atoms": "In40 Ga10 Sn10 O95", "side_Å": 12.74, "film's_density_g/cm³": 6.61}, "site": "cell 2, site 110 (In2Ga), an O that was chosen at random, apart from its cell's others", "charges": [{"charge": "+1", "start": {"vacant_O_site_in_the_perfect_film": {"its_metals_(and_how_many_O_each_has)": "Ga at 1.84 Å (4 O), In at 2.06 Å (5 O), In at 2.20 Å (6 O)", "Bader_charge_e": -1.28, "electron's_potential_energy_over_the_mean_at_O_eV": -0.01}, "hydrogen_is": "H on metal", "hydrogen": [{"nearest_O_Å": 2.677, "its_metals": "Ga at 1.65 Å (3 O), In at 2.12 Å (5 O)", "Bader_charge_e": -0.46}]}, "search": "49 relaxations at neighbouring places, 38 NEBs and 46 saddles", "ionising": "It can give electrons to the conduction band, as it becomes a hydroxyl. In r²SCAN the lowest such way found has its top 1.87 eV over the start. That is only an upper bound, and has no rate, since the band lies well over its true edge at this k-point.", "hops": [{"hop": "from H on metal to a hydroxyl", "saddles_on_the_way": 1, "H_moves_Å": [1.87], "film's_change": {"furthest_move": "O by 0.56 Å", "move_over_0.5_Å": "1 O", "bonds_made": "2 In–O"}, "saddle": {"its_unstable_mode_moves_most": "H", "hydrogen": [{"nearest_O_Å": 1.518, "its_metals": "Ga at 1.75 Å (3 O)", "Bader_charge_e": -0.06}], "atoms_within_3.5_Å_of_the_moving_H_xyz": "H 0.00 0.00 0.00; O 1.41 -0.31 -0.46; Ga -1.53 -0.14 -0.84; O 0.96 -0.89 2.17; O -0.66 0.08 -2.49; In -1.12 -0.58 2.35; In 1.90 -2.02 0.67; O -2.16 -1.89 -0.70; O 1.30 2.52 0.85; In 1.28 -0.85 -2.62; In 2.76 1.06 0.79; O 0.40 -3.24 -0.01; In -0.60 2.73 1.72; O -3.03 1.01 -0.96", "imaginary_wavenumber_cm⁻¹": 1205}, "end": {"hydrogen_is": "a hydroxyl", "hydrogen": [{"nearest_O_Å": 0.976, "next_O_Å": 2.45, "between_those_O_Å": 2.67, "nearest_O's_metals": "In at 2.18 Å (5 O), In at 2.20 Å (6 O), In at 2.48 Å (6 O)", "Bader_charge_e": 0.53}], "trapped_electrons": {"of_the_highest_filled_level": "Ga with 3 O has 18% (and gains 0.64 e), In with 5 O has 14% (and gains 0.45 e)", "closest_of_those_metals": "Ga–In at 2.99 Å, against 3.32 in the perfect film"}}, "end_over_the_start_eV": {"r²SCAN": -0.15, "HSE06": -0.03, "DD-PBE0": -0.02, "HISS": 0.35, "HSE06, relaxed": -0.03}, "barrier_eV": {"r²SCAN": 0.89, "HSE06": 1.05, "DD-PBE0": 1.07, "HISS": 1.39, "HSE06, relaxed": 1.04}, "barrier's_range_across_methods": {"eV": 0.51, "percent_of_their_mean": 47}, "zero-point_change_eV": -0.1, "rates": {"100 °C": {"prefactor_THz": 890.0, "log10_of_the_rate_per_second": {"r²SCAN": 3.0, "HSE06": 0.7, "DD-PBE0": 0.5, "HISS": -3.9, "HSE06, relaxed": 0.9}, "range_in_decades": 6.9, "H's_rate_over_D's": 3.3}, "250 °C": {"prefactor_THz": 290.0, "log10_of_the_rate_per_second": {"r²SCAN": 5.9, "HSE06": 4.3, "DD-PBE0": 4.1, "HISS": 1.0, "HSE06, relaxed": 4.4}, "range_in_decades": 4.9, "H's_rate_over_D's": 2.1}, "400 °C": {"prefactor_THz": 190.0, "log10_of_the_rate_per_second": {"r²SCAN": 7.7, "HSE06": 6.4, "DD-PBE0": 6.3, "HISS": 3.9, "HSE06, relaxed": 6.5}, "range_in_decades": 3.8, "H's_rate_over_D's": 1.7}}}, {"hop": "from H on metal to a hydroxyl", "saddles_on_the_way": 3, "H_moves_Å": [1.83], "film's_change": {"furthest_move": "O by 2.03 Å", "move_over_0.5_Å": "5 O and 1 In", "bonds_broken": "6 In–O", "bonds_made": "5 In–O"}, "saddle": {"its_unstable_mode_moves_most": "H", "hydrogen": [{"nearest_O_Å": 1.456, "its_metals": "Ga at 1.93 Å (3 O), In at 2.12 Å (5 O)", "Bader_charge_e": -0.1}], "atoms_within_3.5_Å_of_the_moving_H_xyz": "H 0.00 0.00 0.00; O 1.23 -0.20 0.76; Ga -1.33 -0.17 -1.38; In -1.07 -0.59 1.74; In 2.07 -2.00 0.09; In -0.44 2.71 1.14; O -0.41 0.17 -2.95; O -1.98 -1.91 -1.19; O 1.46 2.65 0.24; O 1.26 -2.27 -1.76; In 2.91 1.19 0.47; O -0.81 1.32 2.87; O -2.85 0.97 -1.46; O 0.56 -3.33 0.72", "imaginary_wavenumber_cm⁻¹": 1323}, "end": {"hydrogen_is": "a hydroxyl", "hydrogen": [{"nearest_O_Å": 0.976, "next_O_Å": 2.64, "between_those_O_Å": 2.93, "nearest_O's_metals": "In at 2.12 Å (5 O), In at 2.17 Å (5 O)", "Bader_charge_e": 0.53}], "trapped_electrons": {"of_the_highest_filled_level": "In with 4 O has 15% (and gains 0.62 e), Ga with 3 O has 14% (and gains 0.51 e)", "closest_of_those_metals": "In–Ga at 2.96 Å, against 3.32 in the perfect film"}}, "end_over_the_start_eV": {"r²SCAN": 0.16, "HSE06": 0.15, "DD-PBE0": 0.16, "HISS": 0.4, "HSE06, relaxed": 0.16}, "barrier_eV": {"r²SCAN": 1.21, "HSE06": 1.35, "DD-PBE0": 1.37, "HISS": 1.71, "HSE06, relaxed": 1.36}, "barrier's_range_across_methods": {"eV": 0.5, "percent_of_their_mean": 36}, "zero-point_change_eV": -0.13, "rates": {"100 °C": {"prefactor_THz": 9800.0, "log10_of_the_rate_per_second": {"r²SCAN": -0.3, "HSE06": -2.3, "DD-PBE0": -2.5, "HISS": -7.1, "HSE06, relaxed": -2.4}, "range_in_decades": 6.8, "H's_rate_over_D's": 4.6}, "250 °C": {"prefactor_THz": 2300.0, "log10_of_the_rate_per_second": {"r²SCAN": 3.7, "HSE06": 2.3, "DD-PBE0": 2.2, "HISS": -1.1, "HSE06, relaxed": 2.2}, "range_in_decades": 4.8, "H's_rate_over_D's": 2.3}, "400 °C": {"prefactor_THz": 1300.0, "log10_of_the_rate_per_second": {"r²SCAN": 6.1, "HSE06": 5.0, "DD-PBE0": 4.9, "HISS": 2.3, "HSE06, relaxed": 4.9}, "range_in_decades": 3.7, "H's_rate_over_D's": 1.9}}, "notes": ["Its prefactor is unusually large, as the modes are much softer at the saddle. The harmonic rate may be too high, or another of its saddles may limit it."]}, {"hop": "H moves among the metals", "saddles_on_the_way": 3, "H_moves_Å": [2.78], "film's_change": {"furthest_move": "O by 2.17 Å", "move_over_0.5_Å": "6 O, 2 In and 1 Ga", "bonds_broken": "3 In–O", "bonds_made": "5 In–O and 2 Ga–O"}, "saddle": {"its_unstable_mode_moves_most": "H", "hydrogen": [{"nearest_O_Å": 2.529, "its_metals": "In at 1.93 Å (5 O)", "Bader_charge_e": -0.45}], "atoms_within_3.5_Å_of_the_moving_H_xyz": "H 0.00 0.00 0.00; In 0.95 -1.45 0.87; O -0.01 -0.43 2.49; Ga -2.43 0.09 -0.82; O -1.33 0.45 -2.16; O 1.14 -2.17 -1.14; In 0.50 -0.78 -2.56; In 2.19 1.63 1.44; O 3.10 -0.09 0.54; O 0.56 2.85 1.25; O -2.88 -1.38 0.10; O 1.81 0.86 -2.54; O -0.36 -3.18 0.93", "imaginary_wavenumber_cm⁻¹": 328}, "end": {"hydrogen_is": "H on metal", "hydrogen": [{"nearest_O_Å": 2.467, "its_metals": "In at 1.88 Å (4 O), In at 1.96 Å (4 O)", "Bader_charge_e": -0.41}]}, "end_over_the_start_eV": {"r²SCAN": 1.43, "HSE06": 1.56, "DD-PBE0": 1.56, "HISS": 1.82}, "barrier_eV": {"r²SCAN": 2.13, "HSE06": 2.39, "DD-PBE0": 2.41, "HISS": 2.8, "HSE06, relaxed": 2.39}, "barrier's_range_across_methods": {"eV": 0.67, "percent_of_their_mean": 28}, "zero-point_change_eV": -0.14, "rates": {"100 °C": {"prefactor_THz": 4700.0, "log10_of_the_rate_per_second": {"r²SCAN": -13.0, "HSE06": -16.7, "DD-PBE0": -16.8, "HISS": -22.1, "HSE06, relaxed": -16.5}, "range_in_decades": 9.1, "H's_rate_over_D's": 1.8}, "250 °C": {"prefactor_THz": 2500.0, "log10_of_the_rate_per_second": {"r²SCAN": -5.1, "HSE06": -7.7, "DD-PBE0": -7.8, "HISS": -11.6, "HSE06, relaxed": -7.6}, "range_in_decades": 6.5, "H's_rate_over_D's": 1.5}, "400 °C": {"prefactor_THz": 1900.0, "log10_of_the_rate_per_second": {"r²SCAN": -0.6, "HSE06": -2.7, "DD-PBE0": -2.7, "HISS": -5.7, "HSE06, relaxed": -2.6}, "range_in_decades": 5.0, "H's_rate_over_D's": 1.4}}, "notes": ["At the end, relaxing in HSE06 led to another structure, with a move of 0.7 Å, so that has no value.", "Its prefactor is unusually large, as the modes are much softer at the saddle. The harmonic rate may be too high, or another of its saddles may limit it."]}]}], "note_on_the_runs": "A run of rough relaxations has up to four, with the time of all and the steps of the longest.", "run_times": ["rough r²SCAN relaxations of a search, in our DFT code, 18 runs (155 atoms): 317 to 1,571 s each on 4 vCPUs (AMD EPYC, Intel Xeon).", "rough r²SCAN bands, with their saddles and descents, in our DFT code, 38 runs (155 atoms): 201 to 3,915 s each on 4 vCPUs (AMD EPYC, Intel Xeon).", "r²SCAN saddle search and single point, in our DFT code, 4 runs (155 atoms): 226 to 548 s each on 8 vCPUs (AMD EPYC, Intel Xeon).", "single points in HSE06, DD-PBE0, HISS, with the search for lower states, in our DFT code, 6 runs (155 atoms): 39 to 62 s each on one H100.", "HSE06 saddle search and single point, in our DFT code, 3 runs (155 atoms): 32 to 44 s each on one H100.", "r²SCAN relaxation and single point, in our DFT code, 3 runs (155 atoms): 213 to 964 s each on 8 vCPUs (AMD EPYC, Intel Xeon).", "HSE06 relaxation and single point, in our DFT code, 3 runs (155 atoms): 23 to 33 s each on one H100.", "the whole cell's rough r²SCAN force constants, by finite differences, in our DFT code, 4 runs (155 atoms): 167 to 196 s each on one H100."]}